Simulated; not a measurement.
{"series": "Paramagnetic pairs with a vacancy of Al in θ-Al₂O₃, at the charge +1", "what_changes": "its partner (a small v is a vacancy)", "about": "These values are gathered from the members' own records, and the series may have further members that aren't given here. A pair of members is compared in the methods that have both. The methods disagree on it if two put it in opposite orders, each by more than any stated margin, and it's otherwise too close to tell if one is within that margin. Signs are counted likewise. A percentage is null where the mean size is within the margin. Agreement between methods doesn't show that they're right.", "quantities": [{"quantity": "the principal hyperfine coupling of ²⁷Al, for the shell and along the axis where it's largest in HSE06, in MHz", "methods_and_checks": ["These are calculated by DFT in VASP, in HSE06, a dielectric-dependent PBE0, r²SCAN and PBEsol, all at HSE06's static structure, with no spin–orbit coupling. Even in the hybrids, a small isotropic part can be off by tens of per cent or more for that reason, as each record's tests on radicals show. Each cell has one k-point. For the same spin density a coupling goes as 1/S. Against measured couplings, HSE06's median error in size was 7% for nuclei other than transition-metal guests' own, which passed our check, and 39% for those, which missed it: d³ and d⁵ ions were too small, and the d⁷ and d⁸ ions of Co, Ni and Cu too large."], "members": [{"member": "H_i, S = 3/2", "note": "on site 1 of Al's 2 kinds (4 O at a mean 1.77 Å in the crystal)", "HSE06": -20.9, "DD-PBE0": -23.2, "r²SCAN": -17.4, "PBEsol": -14.5}, {"member": "Hf_Al, S = 3/2", "note": "on site 1 of Al's 2 kinds (4 O at a mean 1.77 Å in the crystal) and site 1 of Al's 2 kinds (4 O at a mean 1.77 Å in the crystal); another state is close", "HSE06": -9.63, "DD-PBE0": -9.98, "r²SCAN": -9.56, "PBEsol": -8.36}, {"member": "N_O, S = 1/2", "note": "on site 1 of Al's 2 kinds (4 O at a mean 1.77 Å in the crystal) and site 1 of O's 3 kinds (3 Al at a mean 1.83 Å in the crystal)", "HSE06": 43.3, "DD-PBE0": 40.8, "r²SCAN": 47.5, "PBEsol": 54.7}, {"member": "v_O, S = 1", "note": "on site 1 of Al's 2 kinds (4 O at a mean 1.77 Å in the crystal) and site 1 of O's 3 kinds (3 Al at a mean 1.83 Å in the crystal)", "HSE06": -13.1, "DD-PBE0": -14.4, "r²SCAN": -11.4, "PBEsol": -10.6}], "agreement": {"margin": 1.0, "all methods": {"on_each_member's_sign": {"agree": 4, "disagree": 0}, "on_each_pair's_order": {"agree": 6, "disagree": 0}}, "DD-PBE0 against HSE06": {"on_each_member's_sign": {"agree": 4, "disagree": 0}, "on_each_pair's_order": {"agree": 6, "disagree": 0}, "mean_difference": -1.61, "mean_absolute_difference_as_percent_of_the_mean_size": 7.4, "mean_absolute_difference_in_changes_between_members_as_percent_of_their_mean_size": 3.8}, "r²SCAN against HSE06": {"on_each_member's_sign": {"agree": 4, "disagree": 0}, "on_each_pair's_order": {"agree": 6, "disagree": 0}, "mean_difference": 2.37, "mean_absolute_difference_as_percent_of_the_mean_size": 10.9, "mean_absolute_difference_in_changes_between_members_as_percent_of_their_mean_size": 7.2}, "PBEsol against HSE06": {"on_each_member's_sign": {"agree": 4, "disagree": 0}, "on_each_pair's_order": {"agree": 6, "disagree": 0}, "mean_difference": 5.39, "mean_absolute_difference_as_percent_of_the_mean_size": 24.8, "mean_absolute_difference_in_changes_between_members_as_percent_of_their_mean_size": 17.5}}}, {"quantity": "the principal hyperfine coupling of ¹⁷O, for the shell and along the axis where it's largest in HSE06, in MHz", "methods_and_checks": ["These are calculated by DFT in VASP, in HSE06, a dielectric-dependent PBE0, r²SCAN and PBEsol, all at HSE06's static structure, with no spin–orbit coupling. Even in the hybrids, a small isotropic part can be off by tens of per cent or more for that reason, as each record's tests on radicals show. Each cell has one k-point. For the same spin density a coupling goes as 1/S. Against measured couplings, HSE06's median error in size was 7% for nuclei other than transition-metal guests' own, which passed our check, and 39% for those, which missed it: d³ and d⁵ ions were too small, and the d⁷ and d⁸ ions of Co, Ni and Cu too large."], "members": [{"member": "H_i, S = 3/2", "note": "on site 1 of Al's 2 kinds (4 O at a mean 1.77 Å in the crystal)", "HSE06": -104.0, "DD-PBE0": -107.0, "r²SCAN": -120.0, "PBEsol": -81.5}, {"member": "Hf_Al, S = 3/2", "note": "on site 1 of Al's 2 kinds (4 O at a mean 1.77 Å in the crystal) and site 1 of Al's 2 kinds (4 O at a mean 1.77 Å in the crystal); another state is close", "HSE06": -102.0, "DD-PBE0": -107.0, "r²SCAN": -113.0, "PBEsol": -77.9}, {"member": "N_O, S = 1/2", "note": "on site 1 of Al's 2 kinds (4 O at a mean 1.77 Å in the crystal) and site 1 of O's 3 kinds (3 Al at a mean 1.83 Å in the crystal)", "HSE06": -74.3, "DD-PBE0": -77.7, "r²SCAN": -80.0, "PBEsol": -59.5}, {"member": "v_O, S = 1", "note": "on site 1 of Al's 2 kinds (4 O at a mean 1.77 Å in the crystal) and site 1 of O's 3 kinds (3 Al at a mean 1.83 Å in the crystal)", "HSE06": -157.0, "DD-PBE0": -161.0, "r²SCAN": -180.0, "PBEsol": -125.0}], "agreement": {"margin": 1.0, "all methods": {"on_each_member's_sign": {"agree": 4, "disagree": 0}, "on_each_pair's_order": {"agree": 5, "disagree": 0, "too_close_to_tell": 1}}, "DD-PBE0 against HSE06": {"on_each_member's_sign": {"agree": 4, "disagree": 0}, "on_each_pair's_order": {"agree": 5, "disagree": 0, "too_close_to_tell": 1}, "mean_difference": -3.85, "mean_absolute_difference_as_percent_of_the_mean_size": 3.5, "mean_absolute_difference_in_changes_between_members_as_percent_of_their_mean_size": 2.6}, "r²SCAN against HSE06": {"on_each_member's_sign": {"agree": 4, "disagree": 0}, "on_each_pair's_order": {"agree": 6, "disagree": 0}, "mean_difference": -13.9, "mean_absolute_difference_as_percent_of_the_mean_size": 12.7, "mean_absolute_difference_in_changes_between_members_as_percent_of_their_mean_size": 22.8}, "PBEsol against HSE06": {"on_each_member's_sign": {"agree": 4, "disagree": 0}, "on_each_pair's_order": {"agree": 6, "disagree": 0}, "mean_difference": 23.3, "mean_absolute_difference_as_percent_of_the_mean_size": 21.4, "mean_absolute_difference_in_changes_between_members_as_percent_of_their_mean_size": 21.3}}}]}